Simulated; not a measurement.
{"material": "I-42m Ag₂ZnSnS₄(001) on Fm-3m NaH(100)", "family": "junctions of semiconductors and insulators", "design": {"substrate": "NaH", "film": "Ag2ZnSnS4", "fit": 1}, "method": "One abrupt interface between two stoichiometric slabs in vacuum, at 0 K, with the film strained to the substrate. Indices are on the axes of each space group's standard setting. Each crystal was relaxed beforehand in r²SCAN+rVV10 in VASP. The learned potential PET-MAD ranked its faces and endings, and with D3 chose the arrangement, and but for magnetic metals and some other magnets set the film's thinning and inner displacements and each slab's far face, which DFT holds as they are. r²SCAN+rVV10 in our DFT code (PAW, 480 eV, dipole correction) relaxed up to 6 Å on each side of the interface, and the same atoms of each slab alone, for up to three pairs of endings. The values are those of the pair with the highest work of separation less the cost of its two cuts, which is the potential's less what the bare slabs gain in DFT. Band edges are those of the unstrained bulk crystals in HSE06, plus any spin–orbit shift from r²SCAN in VASP, lined up by the atoms' potentials in each slab's middle, and followed to the interface along any field there.", "check_against_measurements": {"summary": "The valence offsets were compared with published measurements on 103 pairs, whatever face was measured, and the conduction offsets on 40, many of them derived from measured gaps. They were 0.91 and 0.93 eV off (root mean square). Half of the valence offsets were within 0.38 eV, but 19 missed by over 1 eV, and the worst by 3.9 eV. Sorted afterwards, those with a face that is said to be made neutral by a partly filled plane, or with a warning of a field, did no better than predicting no change, and those with a gap of over 6 eV were about 1.2 eV off. The work and the dipole are unchecked. About a fifth of the library was added after this comparison: most of its magnets, ordered alloys and semimetals, every crystal of over 24 atoms, and those with Pr, Nd or a noble gas.", "properties": {"valence offset": {"bar": "missed, with a mean error in a change of 0.92 eV, against a bar of 0.35 and 1.76 for predicting no change", "least_change_taken_as_resolved": "0.95 eV"}, "conduction offset": {"bar": "missed, with a mean error in a change of 0.70 eV, against a bar of 0.35 and 1.42 for predicting no change", "least_change_taken_as_resolved": "0.95 eV"}}}, "warnings": ["Nothing tests how far the two crystals would react in time, or whether this interface could be grown. Other faces, endings or oxygen contents can give very different values."], "caution": "Some of these results are doubtful; see the notes after them.", "substrate": {"formula": "NaH", "space_group": "Fm-3m", "lattice_lengths_A": [4.759, 4.759, 4.759], "face": "(100)", "cells_in_the_ending": 1, "outer_planes_before_relaxing": "NaH, NaH at 2.4 Å", "on_the_relaxed_bare_face": "each element's outermost atom lies at a depth of 0.0 Å for H and 0.0 Å for Na", "hse06_gap_eV": 4.9, "r2scan_rvv10_gap_without_spin_orbit_coupling_eV": 4.4, "spin_orbit_coupling_included": false, "bare_ionisation_energy_eV": 5.01, "bare_electron_affinity_eV": 0.12}, "film": {"formula": "Ag2ZnSnS4", "space_group": "I-42m", "lattice_lengths_A": [5.451, 5.451, 12.152], "face": "(001)", "cells_in_the_ending": 1, "outer_planes_before_relaxing": "Ag, S₂ at 1.6 Å (the cut goes through a plane of Ag₂, and leaves it partly filled, with Ag)", "on_the_relaxed_bare_face": "each element's outermost atom lies at a depth of 0.0 Å for Ag, 0.5 Å for S, 1.9 Å for Zn and 2.0 Å for Sn", "note": "The lattice lengths are the unstrained crystal's, and the bare levels the strained film's.", "hse06_gap_eV": 1.32, "r2scan_rvv10_gap_without_spin_orbit_coupling_eV": 0.64, "spin_orbit_coupling_included": true, "bare_ionisation_energy_eV": 5.53, "bare_electron_affinity_eV": 4.2}, "fit": "2 cells of Ag₂ZnSnS₄(001) on 5 of NaH(100), with [110] along [01-3], in 56.6 Å² and 144 atoms; the film is strained by −2.4% and −2.4% in the plane and +2.8% along its normal", "values": {"valence_offset_eV": 0.99, "conduction_offset_eV": -2.58, "work_of_separation_J_per_m2": 0.77, "shortest_distance_across_A": 1.74, "interface_dipole_eV": 1.5, "alignment": "straddling (type I), with the lower conduction edge in Ag₂ZnSnS₄ and the higher valence edge in Ag₂ZnSnS₄"}, "standard_errors": {}, "definitions": {"valence_offset_eV": "The film's valence edge less the substrate's.", "conduction_offset_eV": "The film's conduction edge less the substrate's.", "work_of_separation_J_per_m2": "The energy to part the interface into two relaxed slabs, with the film still strained.", "shortest_distance_across_A": "The shortest distance between an atom of the substrate and one of the film.", "interface_dipole_eV": "How far joining raises the film's levels against the substrate's, from where a common vacuum level puts them."}, "search": ["the learned potential PET-MAD, with D3's dispersion, relaxed 32 placings, and has a work of separation of 0.90 J/m² for this one", "NaH ends, before relaxing and in one cell of its face, in NaH, NaH at 2.4 Å", "Ag₂ZnSnS₄ ends, before relaxing and in one cell of its face, in Ag, S₂ at 1.6 Å (the cut goes through a plane of Ag₂, and leaves it partly filled, with Ag)"], "other_endings": [], "bonding": "shortest distance across 1.74 Å (Ag–H, the film's atom first); contacts within 1.17 times their covalent radii and 0.7 Å of both atoms' shortest: Ag–H 3.5 per nm² at 1.74 Å, S–Na 3.5 per nm² at 2.93 Å", "structure": {"cell_A": [[3.365, 6.73, 0.0], [-6.73, 3.365, 0.0], [0.0, 0.0, 56.0]], "symbols": "Na H Na H Na H Na H Na H Na H Na H Na H Na H Na H Na H Na H Na H Na H Na H Na H Na H Na H Na H Na H Na H Na H Na H Na H Na H Na H Na H Na H Na H Na H Na H Na H Na H Na H Na H Na H Na H Na H Na H Na H Ag S S Zn Sn S S Ag Ag S S Zn Sn S S Ag Ag S S Zn Sn S S Ag Ag S S Zn Sn S S Ag Ag S S Zn Sn S S Ag Ag S S Zn Sn S S Ag Ag S S Zn Sn S S Ag Ag S S Zn Sn S S Ag", "substrate_atoms": 80, "positions_from_the_learned_potential_A": [[-1.68, 5.05, 7.12], [-3.37, 3.37, 7.1], [0.01, 6.74, 9.49], [-1.68, 5.05, 9.5], [-1.68, 5.05, 11.86], [-3.37, 6.73, 11.86], [-3.37, 3.37, 14.24], [-1.68, 5.05, 14.24], [-1.68, 5.05, 16.62], [-0.0, 3.37, 16.62], [-3.37, 3.37, 19.0], [-1.68, 5.05, 19.0], [-1.68, 5.07, 21.33], [-3.39, 3.35, 21.34], [-3.22, 3.45, 23.7], [-1.65, 5.02, 23.52], [-1.68, 8.41, 7.12], [-3.37, 6.73, 7.1], [-3.36, 3.37, 9.49], [-1.68, 8.42, 9.5], [-1.68, 8.41, 11.86], [-3.37, 10.1, 11.86], [-3.37, 6.73, 14.24], [-1.68, 8.41, 14.24], [-1.68, 8.41, 16.62], [-0.0, 6.73, 16.62], [-3.37, 6.73, 19.0], [-1.68, 8.41, 19.0], [-1.71, 8.42, 21.38], [-3.37, 6.77, 21.4], [-3.33, 6.5, 24.02], [-1.72, 8.32, 23.9], [-5.05, 5.05, 7.12], [-0.0, 0.0, 7.1], [-3.36, 6.74, 9.49], [-5.04, 5.05, 9.5], [-5.05, 5.05, 11.86], [-0.0, 3.37, 11.86], [0.0, 0.0, 14.24], [-5.05, 5.05, 14.24], [-5.05, 5.05, 16.62], [-3.37, 3.37, 16.62], [0.0, 0.0, 19.0], [-5.05, 5.05, 19.0], [-5.05, 5.04, 21.39], [-3.37, 10.06, 21.4], [-0.05, 0.22, 24.01], [-5.05, 5.04, 23.64], [1.68, 5.05, 7.12], [-0.0, 3.37, 7.1], [-6.72, 3.37, 9.49], [1.69, 5.05, 9.5], [1.68, 5.05, 11.86], [-0.0, 6.73, 11.86], [0.0, 3.37, 14.24], [1.68, 5.05, 14.24], [1.68, 5.05, 16.62], [-3.37, 6.73, 16.62], [0.0, 3.37, 19.0], [1.68, 5.05, 19.0], [1.71, 5.04, 21.37], [0.02, 3.38, 21.34], [-0.13, 3.27, 23.69], [1.71, 5.14, 23.9], [-1.68, 1.68, 7.12], [-0.0, 6.73, 7.1], [0.01, 3.37, 9.49], [-1.68, 1.69, 9.5], [-1.68, 1.68, 11.86], [-3.37, 3.37, 11.86], [0.0, 6.73, 14.24], [-1.68, 1.68, 14.24], [-1.68, 1.68, 16.62], [-0.0, 0.0, 16.62], [0.0, 6.73, 19.0], [-1.68, 1.68, 19.0], [-1.69, 1.65, 21.33], [-0.0, 6.73, 21.37], [-0.01, 6.73, 23.79], [-1.71, 1.71, 23.53], [-2.55, 5.89, 48.9], [-1.52, 7.88, 48.42], [1.48, 5.57, 48.42], [-0.02, 6.72, 47.01], [-3.39, 8.41, 46.93], [-0.85, 5.12, 45.52], [-2.56, 1.6, 45.52], [-4.22, 2.51, 43.83], [-2.54, 5.88, 43.83], [1.7, 5.85, 42.14], [-1.75, 7.6, 42.14], [-3.4, 8.4, 40.71], [-0.03, 6.72, 40.71], [-2.52, 1.71, 39.27], [-0.89, 4.98, 39.27], [-2.54, 5.88, 37.58], [-4.23, 2.52, 37.58], [-1.66, 7.54, 35.9], [1.61, 5.91, 35.89], [-0.03, 6.72, 34.46], [-3.39, 8.4, 34.46], [-0.84, 5.08, 33.02], [-2.58, 1.62, 33.03], [-4.22, 2.51, 31.34], [-2.54, 5.88, 31.34], [1.69, 5.85, 29.67], [-1.74, 7.6, 29.67], [-3.39, 8.41, 28.26], [-0.03, 6.72, 28.22], [-2.53, 1.65, 26.69], [-0.89, 5.06, 26.69], [1.33, 4.8, 25.56], [-0.87, 0.84, 48.9], [0.16, 2.83, 48.42], [-3.57, 3.89, 48.42], [-5.07, 5.04, 47.01], [-1.7, 3.36, 46.93], [-5.89, 3.43, 45.52], [-4.24, 6.64, 45.52], [0.82, 4.2, 43.83], [-0.86, 0.83, 43.83], [-3.34, 4.17, 42.14], [-0.07, 2.55, 42.14], [-1.71, 3.35, 40.71], [-5.08, 5.03, 40.71], [-4.2, 6.76, 39.27], [-5.94, 3.3, 39.27], [-0.86, 0.83, 37.58], [0.82, 4.2, 37.58], [0.02, 2.49, 35.9], [-3.44, 4.23, 35.89], [-5.08, 5.03, 34.46], [-1.71, 3.35, 34.46], [-5.88, 3.39, 33.02], [-4.26, 6.67, 33.03], [0.82, 4.2, 31.34], [-0.86, 0.83, 31.34], [-3.31, 4.15, 29.61], [-0.1, 2.58, 29.61], [-1.71, 3.35, 28.08], [-5.07, 5.04, 28.24], [-3.94, 6.64, 26.83], [-6.21, 3.44, 26.83], [-1.37, 8.67, 25.56]], "relaxed_positions_A": [[-1.68, 5.05, 7.12], [-3.37, 3.37, 7.1], [0.01, 6.74, 9.49], [-1.68, 5.05, 9.5], [-1.68, 5.05, 11.86], [-3.37, 6.73, 11.86], [-3.37, 3.37, 14.24], [-1.68, 5.05, 14.24], [-1.68, 5.05, 16.62], [0.0, 3.37, 16.62], [-3.37, 3.37, 19.0], [-1.68, 5.05, 19.0], [-1.69, 5.07, 21.34], [-3.4, 3.34, 21.35], [-3.24, 3.45, 23.7], [-1.66, 5.03, 23.55], [-1.68, 8.41, 7.12], [-3.37, 6.73, 7.1], [-3.36, 3.37, 9.49], [-1.68, 8.42, 9.5], [-1.68, 8.41, 11.86], [-3.37, 10.1, 11.86], [-3.37, 6.73, 14.24], [-1.68, 8.41, 14.24], [-1.68, 8.41, 16.62], [0.0, 6.73, 16.62], [-3.37, 6.73, 19.0], [-1.68, 8.41, 19.0], [-1.71, 8.42, 21.38], [-3.36, 6.77, 21.42], [-3.34, 6.51, 24.05], [-1.73, 8.31, 23.95], [-5.05, 5.05, 7.12], [-0.0, 0.0, 7.1], [-3.36, 6.74, 9.49], [-5.04, 5.05, 9.5], [-5.05, 5.05, 11.86], [0.0, 3.37, 11.86], [0.0, 0.0, 14.24], [-5.05, 5.05, 14.24], [-5.05, 5.05, 16.62], [-3.37, 3.37, 16.62], [0.0, 0.0, 19.0], [-5.05, 5.05, 19.0], [-5.05, 5.05, 21.39], [-3.37, 10.06, 21.42], [-0.04, 0.21, 24.04], [-5.05, 5.04, 23.66], [1.68, 5.05, 7.12], [-0.0, 3.37, 7.1], [-6.72, 3.37, 9.49], [1.69, 5.05, 9.5], [1.68, 5.05, 11.86], [0.0, 6.73, 11.86], [0.0, 3.37, 14.24], [1.68, 5.05, 14.24], [1.68, 5.05, 16.62], [-3.37, 6.73, 16.62], [0.0, 3.37, 19.0], [1.68, 5.05, 19.0], [1.71, 5.04, 21.37], [0.03, 3.38, 21.35], [-0.13, 3.28, 23.69], [1.71, 5.14, 23.96], [-1.68, 1.68, 7.12], [-0.0, 6.73, 7.1], [0.01, 3.37, 9.49], [-1.68, 1.69, 9.5], [-1.68, 1.68, 11.86], [-3.37, 3.37, 11.86], [0.0, 6.73, 14.24], [-1.68, 1.68, 14.24], [-1.68, 1.68, 16.62], [0.0, 0.0, 16.62], [0.0, 6.73, 19.0], [-1.68, 1.68, 19.0], [-1.68, 1.66, 21.34], [-0.0, 6.73, 21.38], [-0.01, 6.73, 23.76], [-1.72, 1.7, 23.55], [-2.55, 5.89, 48.99], [-1.52, 7.88, 48.51], [1.48, 5.58, 48.52], [-0.02, 6.73, 47.1], [-3.38, 8.41, 47.03], [-0.84, 5.12, 45.61], [-2.55, 1.6, 45.61], [-4.22, 2.52, 43.92], [-2.54, 5.89, 43.92], [1.71, 5.86, 42.24], [-1.75, 7.6, 42.23], [-3.39, 8.4, 40.8], [-0.03, 6.72, 40.8], [-2.52, 1.72, 39.36], [-0.89, 4.99, 39.37], [-2.54, 5.88, 37.68], [-4.22, 2.52, 37.68], [-1.66, 7.54, 35.99], [1.61, 5.92, 35.99], [-0.03, 6.72, 34.55], [-3.39, 8.4, 34.55], [-0.83, 5.08, 33.12], [-2.57, 1.62, 33.12], [-4.22, 2.52, 31.43], [-2.54, 5.89, 31.43], [1.71, 5.85, 29.77], [-1.75, 7.6, 29.77], [-3.39, 8.41, 28.34], [-0.02, 6.73, 28.34], [-2.52, 1.65, 26.8], [-0.88, 5.07, 26.8], [1.32, 4.84, 25.63], [-0.86, 0.84, 48.99], [0.16, 2.83, 48.51], [-3.56, 3.89, 48.52], [-5.07, 5.04, 47.1], [-1.7, 3.36, 47.03], [-5.89, 3.44, 45.61], [-4.24, 6.65, 45.61], [0.83, 4.2, 43.92], [-0.86, 0.84, 43.92], [-3.34, 4.17, 42.24], [-0.07, 2.55, 42.23], [-1.71, 3.35, 40.8], [-5.07, 5.04, 40.8], [-4.2, 6.76, 39.36], [-5.94, 3.3, 39.37], [-0.86, 0.83, 37.68], [0.82, 4.2, 37.68], [0.03, 2.49, 35.99], [-3.43, 4.24, 35.99], [-5.08, 5.04, 34.55], [-1.71, 3.36, 34.55], [-5.88, 3.4, 33.12], [-4.26, 6.67, 33.12], [0.83, 4.2, 31.43], [-0.86, 0.84, 31.43], [-3.31, 4.15, 29.7], [-0.09, 2.57, 29.7], [-1.7, 3.36, 28.19], [-5.07, 5.04, 28.32], [-3.96, 6.66, 26.91], [-6.18, 3.42, 26.9], [-1.34, 8.62, 25.62]], "largest_force_eV_per_A": 0.023}, "notes_on_the_results": {"known_limit": "Our DFT code often warns that a k-mesh, which is shifted off Γ, lacks the crystal's symmetry. For 107 bulk crystals with that warning, the HSE06 gaps were within 0.1 eV of VASP's. Its effect on the slabs is untested. ", "warnings": ["Ag₂ZnSnS₄'s bare levels, and so the dipole, are those of its partly filled plane, and may be far from a real surface's. So may the line-up, where the crystals hardly bond."]}, "run_times": ["structure search with the learned potential PET-MAD and D3 (144 atoms): 328 s on 16 vCPUs (AMD EPYC).", "r²SCAN+rVV10 potentials and edges of a bulk crystal in our DFT code, 2 runs (2 to 8 atoms): 5 s each on 16 vCPUs (AMD EPYC).", "HSE06 band edges of a bulk crystal in our DFT code, 2 runs (2 to 8 atoms): 4 to 12 s each on 16 vCPUs (AMD EPYC).", "r²SCAN+rVV10 relaxation of a slab in our DFT code, 3 runs (64 to 144 atoms): 28 to 377 s each on 16 vCPUs (Intel Xeon).", "r²SCAN+rVV10 single point of a slab in our DFT code, 3 runs (64 to 144 atoms): 29 to 171 s each on 16 vCPUs (AMD EPYC)."]}